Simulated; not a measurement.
{"title": "Diffusion of In through Ti₅Si₃, as an interstitial", "series": ["Guests in Ti₅Si₃, between the sites", "In in silicides, between the sites"], "method": "Plane-wave PAW DFT in our DFT code, in a neutral periodic cell of the ideal crystal, of fixed size, at 0 K, with no zero-point energy or spin–orbit coupling. The learned potential PET-OMat-S 1.0 proposed starting structures, and gives none of the values. r²SCAN relaxed them with quicker settings: a 2×2×2 k-mesh, a smearing of 0.2 eV, coarser grids, larger cores for a host's late metals, and plane waves that fade out around 390 eV. r²SCAN's energies are single points at those structures, on a 5×5×5 mesh (interpolated from a coarser one) with that cutoff at 390 eV and a search for lower electronic and magnetic states, and are extrapolated from a smearing of 0.1 eV to none. PBEsol, RPBE and optB86b-vdW gave single points on the coarse mesh, with spin only where r²SCAN has moments and with those structures stretched to each one's own lattice, and take r²SCAN's correction for the mesh.", "search": "The potential found 23 forms and tried 80 paths between them. r²SCAN then made 21 relaxations, screened the saddles that could matter by single points, and made 5 climbing-image elastic bands, from bent starts. No saddle's vibrations were calculated. The search lets the guest push out a host atom that stays near, but adds no other defect to the ideal crystal. This is diffusion through the perfect lattice, while in a real film grain boundaries are often much faster.", "definitions": "The migration barrier is the highest saddle of the lowest path found on which the guest can travel without end, over the defect's lowest form. The highest saddle over the guest's own element is the solution energy plus the barrier. The guest comes from body-centred tetragonal In. A relaxation volume is by how much the defect would swell the crystal at a fixed shape (which the bulk modulus also assumes), and directions are on the conventional cell's three axes.", "known_errors": "Interstitials' barriers in compounds haven't been checked against measurements. In tests, a final mesh 1.6 times as dense moved 9 barriers by 0.01 eV on average (0.4% of their size, and 0.03 eV at most), and 21 vacancies' formation energies by 0.03 eV on average (1.4% of their size, and 0.13 eV at most). Cells of twice the size moved 14 barriers by 0.09 eV on average (3.0% of their size, and 0.39 eV at most), and 12 vacancies' formation energies by 0.07 eV on average (2.3% of their size, and 0.29 eV at most). VASP in our DFT code's place moved 7 barriers by 0.01 eV on average (0.3% of their size, and 0.02 eV at most), and 4 vacancies' formation energies by 0.01 eV on average (0.3% of their size, and 0.02 eV at most). The search can miss a lower path or form. Of 53 routes that a test searched again, twice as hard and with other potentials, 4 ended with a saddle or a resting form over 0.1 eV lower, and 2 with one that much higher, by up to 23% of the barrier. ", "doubts": ["Some of these results are doubtful; see the notes after them."], "host": {"name": "Ti₅Si₃", "structure": "Mn₅Si₃ type", "space_group": "P6_3/mcm (193)", "r²SCAN lattice constants, Å": [7.444, 7.444, 5.113], "r²SCAN bulk modulus, GPa": 148, "supercell": "144 sites, at least 12.89 Å from their images", "formation energy, eV per atom": {"r²SCAN": -0.81, "PBEsol": -0.84, "RPBE": -0.75, "optB86b-vdW": -0.78}, "r²SCAN chemical potentials, in eV from the pure elements'": {"Ti-rich": {"Ti": 0.0, "Si": -2.17}, "Si-rich": {"Ti": -1.3, "Si": 0.0}}}, "values": {"migration barrier, eV": {"r²SCAN": 2.32, "PBEsol": 2.26, "RPBE": 2.3, "optB86b-vdW": 2.24}, "solution energy, eV": {"r²SCAN": 1.79, "PBEsol": 1.64, "RPBE": 1.87, "optB86b-vdW": 1.65}, "highest saddle over the guest's own element, eV": {"r²SCAN": 4.11, "PBEsol": 3.9, "RPBE": 4.17, "optB86b-vdW": 3.89}, "directions": "That barrier is for travel along [0 0 1] or any equivalent.", "migration barrier in all three dimensions (an upper bound), eV": {"r²SCAN": 5.17, "PBEsol": 5.15, "RPBE": 4.91, "optB86b-vdW": 5.1}, "with the guest never resting on a host atom's site": {"lowest such form over the lowest of all, eV": {"r²SCAN": 1.07, "PBEsol": 1.0, "RPBE": 1.01, "optB86b-vdW": 0.98}, "migration barrier from that form, eV": {"r²SCAN": 1.25, "PBEsol": 1.26, "RPBE": 1.29, "optB86b-vdW": 1.26}}, "agreement": "r²SCAN, PBEsol, RPBE and optB86b-vdW put the migration barrier from 2.24 to 2.32 eV, a spread of 3% of r²SCAN's value."}, "rates": {"about": "Each is log₁₀ of a rate in s⁻¹, as ν exp(−E/kT) with that functional's energy. ν is 2.8 THz, the frequency in a sine-shaped well of the limiting hop's r²SCAN height, length and mass. That leaves out the entropy and the number of equivalent hops, which can add two or more decades, and an error of 0.1 eV is 0.75 decades at 400 °C.", "one interstitial's passages over the highest saddle": {"100 °C": {"r²SCAN": -18.9, "PBEsol": -18.0, "RPBE": -18.6, "optB86b-vdW": -17.8}, "400 °C": {"r²SCAN": -4.9, "PBEsol": -4.4, "RPBE": -4.8, "optB86b-vdW": -4.3}, "800 °C": {"r²SCAN": 1.6, "PBEsol": 1.9, "RPBE": 1.6, "optB86b-vdW": 1.9}}}, "the lowest form, in r²SCAN": {"form": "The guest is on a site of Si, 0.04 Å from its centre. An atom of Si (3.1 Å from the guest) lies off the sites, 2.42 Å from an atom of Ti.", "guest's nearest atoms' distances, Å": {"Ti": [2.7, 2.7, 2.73, 2.73, 2.73, 2.73, 2.8, 2.9, 2.94], "Si": [2.99, 3.04, 3.08]}, "guest's moment, μB": 0.0, "relaxation volume, Å³": 22.3, "atoms around the guest (x y z from it, Å)": "Ti 1.99 1.81 0.15; Ti 2.00 -1.81 0.15; Ti -0.88 -2.25 -1.28; Ti -0.88 2.25 -1.28; Ti -0.85 -2.23 1.34; Ti -0.85 2.23 1.34; Ti -2.80 0.00 0.04; Ti 1.06 0.00 2.70; Ti 0.96 0.00 -2.77; Si -1.66 0.00 -2.49; Si -1.63 0.00 2.56; Si 2.82 0.00 -1.23"}, "the highest saddle, in r²SCAN": {"on a hop in which": "the guest moves 2.56 Å", "guest's nearest atoms' distances, Å": {"Ti": [2.4, 2.4, 2.4], "Si": [2.9, 2.91, 2.91]}, "guest's moment, μB": 0.0, "relaxation volume, Å³": 25.0, "atoms around the guest (x y z from it, Å)": "Ti 2.40 -0.01 0.00; Ti -1.21 2.08 0.00; Ti -1.20 -2.08 0.00; Si 1.45 2.51 0.00; Si -2.91 0.00 0.00; Si 1.45 -2.53 0.00; Ti 0.94 1.62 2.54; Ti 0.94 1.62 -2.54; Ti 0.94 -1.63 2.53; Ti 0.94 -1.63 -2.54; Ti -1.88 0.00 2.53; Ti -1.88 0.00 -2.54"}, "path": {"about": "Energies here are r²SCAN's with the quicker settings, over form A, which is the lowest with the final ones. These hops can be repeated without end, and each round advances the guest by 2.56 Å along [0 0 1] on average.", "forms": {"A": {"energy, eV": 0.0, "form": "The guest is on a site of Si, 0.04 Å from its centre. An atom of Si (3.1 Å from the guest) lies off the sites, 2.42 Å from an atom of Ti."}, "B": {"energy, eV": 1.02, "form": "The guest lies off the sites, 2.26 Å from the nearest."}}, "hops": [{"from": "B", "to": "B", "in which": "the guest moves 2.56 Å", "top, eV": 2.26}]}, "notes_on_the_results": {"doubts": ["The final run for another saddle fell 0.12 eV into another electronic or magnetic state, and the atoms weren't relaxed again."]}, "run_times": ["r²SCAN relaxation of the perfect supercell, in our DFT code (144 atoms): 132 s on 16 vCPUs (AMD EPYC).", "r²SCAN single points at the full cutoff, on the fine mesh with a search for lower electronic states, and on the coarse mesh, in our DFT code, 6 runs (144 to 145 atoms): 1,320 to 7,292 s each on 32 vCPUs (AMD EPYC, Intel Xeon).", "single points in PBEsol, RPBE, optB86b-vdW, in our DFT code, 2 runs (144 to 145 atoms): 230 to 13,475 s each on 8 vCPUs (AMD EPYC, Intel Xeon).", "relaxations of a reference crystal or molecule in each functional, in our DFT code, 8 runs (2 to 16 atoms): 5 to 34 s each on 8 vCPUs (AMD EPYC).", "a search for forms and paths with the learned potential PET-OMat-S 1.0, which only proposes structures, 2 runs (145 atoms): 910 to 1,888 s each on 8 vCPUs (AMD EPYC).", "a stretch of the search for the lowest path, which is many r²SCAN relaxations and elastic bands, in our DFT code, 4 runs (145 atoms): 78 to 3,859 s each on 16 vCPUs (Intel Xeon)."]}